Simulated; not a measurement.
{"series": "Adsorption of the compounds SiX4 on a free monolayer of MoS₂, beyond DFT", "what_changes": "the ligands", "about": "These values are gathered from the members' own records, and the series may have further members that aren't given here. A pair of members is compared in the methods that have both. The methods disagree on it if two put it in opposite orders, each by more than any stated margin, and it's otherwise too close to tell if one is within that margin. Signs are counted likewise. A percentage is null where the mean size is within the margin. Agreement between methods doesn't show that they're right.", "quantities": [{"quantity": "adsorption energy, in eV", "methods_and_checks": ["Plane-wave PAW DFT, with one adsorbate in a periodic slab's cell. A learned potential proposed the poses, r²SCAN+rVV10 relaxed the best, and the other functionals took its lowest structure, which they relaxed again on metals and left as it was elsewhere, so another form may be lower in them. Each value is for the lowest structure found in which the adsorbate stays whole, counted from the clean slab and the free adsorbate, and is negative for binding. A member that reacted in every start, or in effect in its lowest structure, is missing. Reactions weren't searched for and no barrier was calculated, so a member with no remark on a lower product may be only metastable too. Members can also differ in their cell, as each one's coverage shows, and unlike surfaces in their slab's thickness and in how fully they're ended. The methods beyond DFT are single points on r²SCAN+rVV10's structures. The RPA takes the whole slab and PBEsol's orbitals, and rSE adds renormalised single excitations. A CCSD(T)-corrected value is RPA+rSE's on the slab, or failing that r²SCAN+rVV10's, plus CCSD(T)'s difference from it on a capped cluster."], "members": [{"member": "SiH4", "note": "0.7 per nm²; no bond to the surface; in r²SCAN+rVV10 its class is unchecked against measurements; in RPA+rSE its class is unchecked against measurements", "RPA+rSE": -0.18, "RPA": -0.15, "r²SCAN+rVV10": -0.18, "rev-vdW-DF2": -0.19, "RPBE-D3": -0.22, "HSE06-D3": -0.31, "ωB97M-V": -0.23}, {"member": "SiCl4", "note": "0.7 per nm²; no bond to the surface; in r²SCAN+rVV10 its class is unchecked against measurements; in RPA+rSE its class is unchecked against measurements", "RPA+rSE": -0.38, "RPA": -0.33, "r²SCAN+rVV10": -0.38, "rev-vdW-DF2": -0.37, "RPBE-D3": -0.42, "HSE06-D3": -0.62, "ωB97M-V": -0.47}], "agreement": {"margin": 0.05, "all methods": {"on_each_member's_sign": {"agree": 2, "disagree": 0}, "on_each_pair's_order": {"agree": 1, "disagree": 0}}, "RPA against RPA+rSE": {"on_each_member's_sign": {"agree": 2, "disagree": 0}, "on_each_pair's_order": {"agree": 1, "disagree": 0}, "mean_difference": 0.04, "mean_absolute_difference_as_percent_of_the_mean_size": 14.3, "mean_absolute_difference_in_changes_between_members_as_percent_of_their_mean_size": 10.0}, "r²SCAN+rVV10 against RPA+rSE": {"on_each_member's_sign": {"agree": 2, "disagree": 0}, "on_each_pair's_order": {"agree": 1, "disagree": 0}, "mean_difference": 0.0, "mean_absolute_difference_as_percent_of_the_mean_size": 0.0, "mean_absolute_difference_in_changes_between_members_as_percent_of_their_mean_size": 0.0}, "rev-vdW-DF2 against RPA+rSE": {"on_each_member's_sign": {"agree": 2, "disagree": 0}, "on_each_pair's_order": {"agree": 1, "disagree": 0}, "mean_difference": 0.0, "mean_absolute_difference_as_percent_of_the_mean_size": 3.6, "mean_absolute_difference_in_changes_between_members_as_percent_of_their_mean_size": 10.0}, "RPBE-D3 against RPA+rSE": {"on_each_member's_sign": {"agree": 2, "disagree": 0}, "on_each_pair's_order": {"agree": 1, "disagree": 0}, "mean_difference": -0.04, "mean_absolute_difference_as_percent_of_the_mean_size": 14.3, "mean_absolute_difference_in_changes_between_members_as_percent_of_their_mean_size": 0.0}, "HSE06-D3 against RPA+rSE": {"on_each_member's_sign": {"agree": 2, "disagree": 0}, "on_each_pair's_order": {"agree": 1, "disagree": 0}, "mean_difference": -0.185, "mean_absolute_difference_as_percent_of_the_mean_size": 66.1, "mean_absolute_difference_in_changes_between_members_as_percent_of_their_mean_size": 55.0}, "ωB97M-V against RPA+rSE": {"on_each_member's_sign": {"agree": 2, "disagree": 0}, "on_each_pair's_order": {"agree": 1, "disagree": 0}, "mean_difference": -0.07, "mean_absolute_difference_as_percent_of_the_mean_size": 25.0, "mean_absolute_difference_in_changes_between_members_as_percent_of_their_mean_size": 20.0}}}]}